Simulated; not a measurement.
{"formula": "Y2Pd2Cu", "space_group": "Immm", "property": "orbital make-up of the electronic states", "method": {"name": "r²SCAN, with Löwdin's projections of the states", "program": "our DFT code", "known_error": "In our tests on 61 crystals, our DFT code and VASP agreed within 0.05 eV on a centre and 1 point on a share nine times in ten, but another choice of orbitals often changes a share by 10 to 60% of itself, and typically moves a centre by 0.1 eV, or by 0.3 for an early metal's d and 0.7 for a metal's p."}, "notes": ["Our DFT code projects the states on free atoms' orbitals, made orthogonal by Löwdin's method, and our own script averages over energy, so counts and shares are approximate.", "A shell's centre is the mean energy of the middle 80% of its filled states, over all its element's atoms, and its marks are the means around their 10% and 90% points. Its count includes its share of the bonds, so a formally empty shell has one too.", "Energies are from the Fermi level, and states are counted down to −12 eV, or −17 for Y 4d. A shell may have gaps between its marks, so its centre is a mean and needn't be a level. Weight in a distant band can pull a mark far out, and the centre too.", "Densities of states are of both spins, and are converged to about 5%, except beside narrow peaks and in dips. Those at the Fermi level are averaged over about 0.1 eV, so beside a steep edge they take in its tail.", "The rest of the states lies in shells that aren't named, such as most elements' outer s, or in no orbital, as between the atoms. Most metals' empty p shells aren't projected on, so their neighbours' counts and shares take in part of that weight.", "The d shell of Y is wide enough to take in part of the neighbours' states, so its weight in the filled states and at the Fermi level can be too high."], "values": {"filled_shells": {"Y 4d": {"electrons_per_atom": 2.0, "centre_eV": -2.43, "lower_mark_eV": -4.6, "upper_mark_eV": -0.3}, "Pd 4d": {"electrons_per_atom": 9.3, "centre_eV": -3.65, "lower_mark_eV": -4.6, "upper_mark_eV": -2.2}, "Cu 3d": {"electrons_per_atom": 9.7, "centre_eV": -2.7, "lower_mark_eV": -4.0, "upper_mark_eV": -1.9}}, "states_at_the_fermi_level_per_eV_per_atom": 0.49, "mean_states_per_eV_per_atom_in_ranges_from_the_fermi_level": {"−1.5 to 0 eV": 0.44, "−0.3 to 0 eV": 0.52, "0 to 0.3 eV": 0.54, "0 to 1.5 eV": 0.79}, "shares_at_the_fermi_level_percent": {"Y 4d": 63, "Pd 4d": 11, "Cu 3d": 3, "the rest": 24}, "states_at_the_fermi_level_per_eV_per_atom_of_its_element": {"Y 4d": 0.77, "Pd 4d": 0.13, "Cu 3d": 0.071}}, "structure": {"cell": {"a": 4.254, "b": 5.738, "c": 8.25}, "sites": [["Y", "4i", 0, 0, 0.2956], ["Pd", "4g", 0, 0.264, 0], ["Cu", "2b", 0, 0.5, 0.5]], "relaxed_in": "r²SCAN", "starting_structure": "a guess, made by putting other elements into a known structure and scaling its cell"}, "ground_state": {"method": "r²SCAN", "program": "our DFT code", "energy_above_hull_meV_per_atom": 55, "magnetic_order": "none"}, "notes_on_the_results": {"notes": ["Within 1.5 eV of the Fermi level the density of states, per eV and atom and averaged over about 0.1 eV, is highest (1.09) at +0.45 eV. Within 1.5 eV of the Fermi level it is lowest (0.31) at −1.30 eV."]}, "run_times": {"this_property": ["Our DFT code, r²SCAN single point with density of states (5 atoms, 10×10×10 k-mesh, 19×19×19 k-mesh for the density of states): 24 s on 16 vCPUs (AMD EPYC)."]}}